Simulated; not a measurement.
{"series": "Adsorption of iPrOH on the hydroxylated (100) faces of Si and Ge", "what_changes": "the share of Ge", "about": "These values are gathered from the members' own records, and the series may have further members that aren't given here. A pair of members is compared in the methods that have both. The methods disagree on it if two put it in opposite orders, each by more than any stated margin, and it's otherwise too close to tell if one is within that margin. Signs are counted likewise. A percentage is null where the mean size is within the margin. Agreement between methods doesn't show that they're right.", "quantities": [{"quantity": "adsorption energy, in eV", "methods_and_checks": ["Plane-wave PAW DFT, with one adsorbate in a periodic slab's cell. A learned potential proposed the poses, r²SCAN+rVV10 relaxed the best, and the other functionals took its lowest structure, which they relaxed again on metals and left as it was elsewhere, so another form may be lower in them. Each value is for the lowest structure found in which the adsorbate stays whole, counted from the clean slab and the free adsorbate, and is negative for binding. A member that reacted in every start, or in effect in its lowest structure, is missing. Reactions weren't searched for and no barrier was calculated, so a member with no remark on a lower product may be only metastable too. Members can also differ in their cell, as each one's coverage shows, and unlike surfaces in their slab's thickness and in how fully they're ended."], "members": [{"member": "Si(100)-(2×1), with one OH and one H on each dimer, and every OH on the same side of the row", "note": "0.8 per nm²; hydrogen-bonded; counted from a metastable form of the clean slab; its class is unchecked against measurements", "r²SCAN+rVV10": -0.85, "rev-vdW-DF2": -0.83, "RPBE-D3": -0.75, "HSE06-D3": -0.85, "ωB97M-V": -0.83}, {"member": "Si₀.₅Ge₀.₅(100), with OH on each dimer's Si and H on its Ge, on alternate sides of the row", "note": "0.8 per nm²; hydrogen-bonded; its class is unchecked against measurements", "r²SCAN+rVV10": -0.79, "rev-vdW-DF2": -0.75, "RPBE-D3": -0.68, "HSE06-D3": -0.78, "ωB97M-V": -0.78}, {"member": "Ge(100)-(2×1), with one OH and one H on each dimer, and every OH on the same side of the row", "note": "0.8 per nm²; hydrogen-bonded; its class is unchecked against measurements", "r²SCAN+rVV10": -0.86, "rev-vdW-DF2": -0.82, "RPBE-D3": -0.75, "HSE06-D3": -0.85, "ωB97M-V": -0.82}], "agreement": {"margin": 0.05, "all methods": {"on_each_member's_sign": {"agree": 3, "disagree": 0}, "on_each_pair's_order": {"agree": 0, "disagree": 0, "too_close_to_tell": 3}}, "rev-vdW-DF2 against r²SCAN+rVV10": {"on_each_member's_sign": {"agree": 3, "disagree": 0}, "on_each_pair's_order": {"agree": 2, "disagree": 0, "too_close_to_tell": 1}, "mean_difference": 0.0333, "mean_absolute_difference_as_percent_of_the_mean_size": 4.0, "mean_absolute_difference_in_changes_between_members_as_percent_of_their_mean_size": null}, "RPBE-D3 against r²SCAN+rVV10": {"on_each_member's_sign": {"agree": 3, "disagree": 0}, "on_each_pair's_order": {"agree": 2, "disagree": 0, "too_close_to_tell": 1}, "mean_difference": 0.107, "mean_absolute_difference_as_percent_of_the_mean_size": 12.8, "mean_absolute_difference_in_changes_between_members_as_percent_of_their_mean_size": null}, "HSE06-D3 against r²SCAN+rVV10": {"on_each_member's_sign": {"agree": 3, "disagree": 0}, "on_each_pair's_order": {"agree": 2, "disagree": 0, "too_close_to_tell": 1}, "mean_difference": 0.00667, "mean_absolute_difference_as_percent_of_the_mean_size": 0.8, "mean_absolute_difference_in_changes_between_members_as_percent_of_their_mean_size": null}, "ωB97M-V against r²SCAN+rVV10": {"on_each_member's_sign": {"agree": 3, "disagree": 0}, "on_each_pair's_order": {"agree": 0, "disagree": 0, "too_close_to_tell": 3}, "mean_difference": 0.0233, "mean_absolute_difference_as_percent_of_the_mean_size": 2.8, "mean_absolute_difference_in_changes_between_members_as_percent_of_their_mean_size": null}}}]}